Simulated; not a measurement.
{"material": "Fd-3m Si(110) on Pbcn MgNb₂O₆(100)", "family": "junctions of semiconductors and insulators", "design": {"substrate": "MgNb2O6", "film": "Si", "fit": 1}, "method": "One abrupt interface between two stoichiometric slabs in vacuum, at 0 K, with the film strained to the substrate. Indices are on the axes of each space group's standard setting. Each crystal was relaxed beforehand in r²SCAN+rVV10 in VASP. The learned potential PET-MAD ranked its faces and endings, and with D3 chose the arrangement, and but for magnetic metals and some other magnets set the film's thinning and inner displacements and each slab's far face, which DFT holds as they are. r²SCAN+rVV10 in our DFT code (PAW, 480 eV, dipole correction) relaxed up to 6 Å on each side of the interface, and the same atoms of each slab alone, for up to three pairs of endings. The values are those of the pair with the highest work of separation less the cost of its two cuts, which is the potential's less what the bare slabs gain in DFT. Band edges are those of the unstrained bulk crystals in HSE06, plus any spin–orbit shift from r²SCAN in VASP, lined up by the atoms' potentials in each slab's middle, and followed to the interface along any field there.", "check_against_measurements": {"summary": "The valence offsets were compared with published measurements on 103 pairs, whatever face was measured, and the conduction offsets on 40, many of them derived from measured gaps. They were 0.91 and 0.93 eV off (root mean square). Half of the valence offsets were within 0.38 eV, but 19 missed by over 1 eV, and the worst by 3.9 eV. Sorted afterwards, those with a face that is said to be made neutral by a partly filled plane, or with a warning of a field, did no better than predicting no change, and those with a gap of over 6 eV were about 1.2 eV off. The work and the dipole are unchecked. About a fifth of the library was added after this comparison: most of its magnets, ordered alloys and semimetals, every crystal of over 24 atoms, and those with Pr, Nd or a noble gas.", "properties": {"valence offset": {"bar": "missed, with a mean error in a change of 0.92 eV, against a bar of 0.35 and 1.76 for predicting no change", "least_change_taken_as_resolved": "0.95 eV"}, "conduction offset": {"bar": "missed, with a mean error in a change of 0.70 eV, against a bar of 0.35 and 1.42 for predicting no change", "least_change_taken_as_resolved": "0.95 eV"}}}, "known_limit": "Our DFT code often warns that a k-mesh, which is shifted off Γ, lacks the crystal's symmetry. For 107 bulk crystals with that warning, the HSE06 gaps were within 0.1 eV of VASP's. Its effect on the slabs is untested.", "warnings": ["Only those faces of MgNb₂O₆ that have small cells were tried, so it may have one of lower energy.", "Nothing tests how far the two crystals would react in time, or whether this interface could be grown. Other faces, endings or oxygen contents can give very different values."], "caution": "Some of these results are doubtful; see the notes after them.", "substrate": {"formula": "MgNb2O6", "space_group": "Pbcn", "lattice_lengths_A": [14.157, 5.684, 5.014], "face": "(100)", "cells_in_the_ending": 1, "outer_planes_before_relaxing": "Mg, O₄ at 1.2 Å, Nb₂ at 2.3 Å (the cut goes through a plane of Mg₂, and leaves it partly filled, with Mg)", "on_the_relaxed_bare_face": "each element's outermost atom lies at a depth of 0.0 Å for Mg, 0.4 Å for O and 1.5 Å for Nb", "hse06_gap_eV": 5.18, "r2scan_rvv10_gap_without_spin_orbit_coupling_eV": 4.09, "spin_orbit_coupling_included": true, "bare_ionisation_energy_eV": 6.73, "bare_electron_affinity_eV": 1.55}, "film": {"formula": "Si", "space_group": "Fd-3m", "lattice_lengths_A": [5.431, 5.431, 5.431], "face": "(110)", "cells_in_the_ending": 1, "outer_planes_before_relaxing": "Si₂, Si₂ at 1.9 Å", "note": "The lattice lengths are the unstrained crystal's, and the bare levels the strained film's.", "hse06_gap_eV": 1.12, "r2scan_rvv10_gap_without_spin_orbit_coupling_eV": 0.72, "spin_orbit_coupling_included": false, "bare_ionisation_energy_eV": 5.61, "bare_electron_affinity_eV": 4.49}, "fit": "4 cells of Si(110) on 3 of MgNb₂O₆(100), with [001] along [010], in 85.5 Å² and 266 atoms; the film is strained by +4.7% and −2.1% in the plane and −1.1% along its normal", "values": {"valence_offset_eV": 3.27, "conduction_offset_eV": -0.79, "work_of_separation_J_per_m2": 0.84, "shortest_distance_across_A": 1.73, "interface_dipole_eV": 2.14, "alignment": "straddling (type I), with the lower conduction edge in Si and the higher valence edge in Si"}, "standard_errors": {}, "definitions": {"valence_offset_eV": "The film's valence edge less the substrate's.", "conduction_offset_eV": "The film's conduction edge less the substrate's.", "work_of_separation_J_per_m2": "The energy to part the interface into two relaxed slabs, with the film still strained.", "shortest_distance_across_A": "The shortest distance between an atom of the substrate and one of the film.", "interface_dipole_eV": "How far joining raises the film's levels against the substrate's, from where a common vacuum level puts them."}, "search": ["the learned potential PET-MAD, with D3's dispersion, relaxed 32 placings, and has a work of separation of 1.05 J/m² for this one", "MgNb₂O₆ ends, before relaxing and in one cell of its face, in Mg, O₄ at 1.2 Å, Nb₂ at 2.3 Å (the cut goes through a plane of Mg₂, and leaves it partly filled, with Mg)", "Si ends, before relaxing and in one cell of its face, in Si₂, Si₂ at 1.9 Å", "the far face of Si, away from the interface, is capped with hydrogen, which the count of atoms includes"], "other_endings": [], "bonding": "shortest distance across 1.73 Å (Si–O, the film's atom first); contacts within 1.17 times their covalent radii and 0.7 Å of both atoms' shortest: Si–O 3.5 per nm² at 1.73–1.78 Å, Si–Mg 3.5 per nm² at 2.55–2.90 Å", "structure": {"cell_A": [[0.0, 5.684, 0.0], [-15.043, 0.0, 0.0], [0.0, 0.0, 57.6]], "symbols": "Mg O O O O Nb Nb O O O O Nb Nb O O O O Mg Mg O O O O Nb Nb O O O O Nb Nb O O O O Mg Mg O O O O Nb Nb O O O O Nb Nb O O O O Mg Mg O O O O Nb Nb O O O O Nb Nb O O O O Mg Mg O O O O Nb Nb O O O O Nb Nb O O O O Mg Mg O O O O Nb Nb O O O O Nb Nb O O O O Mg Mg O O O O Nb Nb O O O O Nb Nb O O O O Mg Mg O O O O Nb Nb O O O O Nb Nb O O O O Mg Mg O O O O Nb Nb O O O O Nb Nb O O O O Mg Si Si Si Si Si Si Si Si Si Si Si Si Si Si Si Si Si Si Si Si Si Si Si Si H H Si Si Si Si Si Si Si Si Si Si Si Si Si Si Si Si Si Si Si Si Si Si Si Si H H Si Si Si Si Si Si Si Si Si Si Si Si Si Si Si Si Si Si Si Si Si Si Si Si H H Si Si Si Si Si Si Si Si Si Si Si Si Si Si Si Si Si Si Si Si Si Si Si Si H H", "substrate_atoms": 162, "positions_from_the_learned_potential_A": [[-6.03, 4.14, 6.85], [-6.83, 2.43, 7.19], [-9.36, 3.43, 7.37], [-9.98, 0.31, 7.41], [-7.37, 5.32, 7.47], [-6.32, 1.19, 8.36], [-8.81, 4.66, 8.53], [-7.97, 0.81, 9.59], [-5.46, 4.96, 9.67], [-5.41, 2.15, 9.81], [-7.9, 3.56, 9.85], [-8.8, 1.8, 11.04], [-6.28, 3.89, 11.05], [-7.16, 2.24, 11.96], [-9.67, 3.44, 11.96], [-9.59, 0.64, 12.18], [-7.08, 5.04, 12.18], [-6.27, 0.94, 13.3], [-8.78, 4.75, 13.3], [-5.46, 5.04, 14.42], [-7.96, 0.64, 14.42], [-7.88, 3.44, 14.64], [-5.37, 2.24, 14.64], [-6.26, 3.89, 15.56], [-8.77, 1.79, 15.56], [-9.63, 3.54, 16.76], [-7.12, 2.14, 16.76], [-7.12, 4.98, 16.92], [-9.63, 0.7, 16.92], [-8.77, 4.64, 18.12], [-6.26, 1.05, 18.12], [-5.37, 5.08, 19.03], [-7.88, 0.6, 19.03], [-7.96, 3.49, 19.26], [-5.46, 2.2, 19.26], [-8.78, 1.9, 20.38], [-6.27, 3.78, 20.38], [-7.08, 2.2, 21.5], [-9.59, 3.49, 21.5], [-9.67, 0.6, 21.72], [-7.16, 5.08, 21.72], [-6.27, 1.05, 22.62], [-8.77, 4.64, 22.6], [-7.97, 0.69, 23.88], [-5.43, 5.01, 23.78], [-5.45, 2.12, 23.98], [-8.01, 3.48, 23.98], [-8.75, 1.8, 25.24], [-6.29, 3.9, 25.11], [-7.23, 2.34, 26.06], [-9.7, 3.45, 26.08], [-9.44, 0.8, 26.89], [-7.01, 5.1, 26.21], [-8.61, 4.69, 27.14], [-1.02, 4.14, 6.85], [-1.82, 2.43, 7.19], [-4.35, 3.43, 7.37], [-4.96, 0.31, 7.41], [-2.35, 5.32, 7.47], [-1.31, 1.19, 8.36], [-3.79, 4.66, 8.53], [-2.96, 0.81, 9.59], [-0.44, 4.96, 9.67], [-0.4, 2.15, 9.81], [-2.89, 3.56, 9.85], [-3.78, 1.8, 11.04], [-1.26, 3.89, 11.05], [-2.15, 2.24, 11.96], [-4.65, 3.44, 11.96], [-4.57, 0.64, 12.18], [-2.07, 5.04, 12.18], [-1.25, 0.94, 13.3], [-3.76, 4.75, 13.3], [-0.44, 5.04, 14.42], [-2.95, 0.64, 14.42], [-2.87, 3.44, 14.64], [-0.36, 2.24, 14.64], [-1.24, 3.89, 15.56], [-3.75, 1.79, 15.56], [-4.61, 3.54, 16.76], [-2.1, 2.14, 16.76], [-2.1, 4.98, 16.92], [-4.61, 0.7, 16.92], [-3.75, 4.64, 18.12], [-1.24, 1.05, 18.12], [-0.36, 5.08, 19.03], [-2.87, 0.6, 19.03], [-2.95, 3.49, 19.26], [-0.44, 2.2, 19.26], [-3.76, 1.9, 20.38], [-1.25, 3.78, 20.38], [-2.07, 2.2, 21.5], [-4.57, 3.49, 21.5], [-4.65, 0.6, 21.72], [-2.15, 5.08, 21.72], [-1.32, 1.0, 22.62], [-3.8, 4.64, 22.61], [-2.9, 0.67, 23.84], [-0.37, 4.93, 23.83], [-0.34, 1.97, 24.11], [-2.89, 3.54, 23.91], [-3.8, 1.76, 25.22], [-1.37, 3.88, 25.2], [-2.22, 2.33, 26.05], [-4.66, 3.46, 25.96], [-4.48, 0.66, 26.43], [-2.0, 5.07, 26.35], [-3.75, 4.73, 27.18], [-11.04, 4.14, 6.85], [-11.85, 2.43, 7.19], [-14.38, 3.43, 7.37], [-14.99, 0.31, 7.41], [-12.38, 5.32, 7.47], [-11.34, 1.19, 8.36], [-13.82, 4.66, 8.53], [-12.99, 0.81, 9.59], [-10.47, 4.96, 9.67], [-10.43, 2.15, 9.81], [-12.92, 3.56, 9.85], [-13.81, 1.8, 11.04], [-11.29, 3.89, 11.05], [-12.18, 2.24, 11.96], [-14.68, 3.44, 11.96], [-14.6, 0.64, 12.18], [-12.09, 5.04, 12.18], [-11.28, 0.94, 13.3], [-13.79, 4.75, 13.3], [-10.47, 5.04, 14.42], [-12.98, 0.64, 14.42], [-12.9, 3.44, 14.64], [-10.39, 2.24, 14.64], [-11.27, 3.89, 15.56], [-13.78, 1.79, 15.56], [-14.64, 3.54, 16.76], [-12.13, 2.14, 16.76], [-12.13, 4.98, 16.92], [-14.64, 0.7, 16.92], [-13.78, 4.64, 18.12], [-11.27, 1.05, 18.12], [-10.39, 5.08, 19.03], [-12.9, 0.6, 19.03], [-12.98, 3.49, 19.26], [-10.47, 2.2, 19.26], [-13.79, 1.9, 20.38], [-11.28, 3.78, 20.38], [-12.09, 2.2, 21.5], [-14.6, 3.49, 21.5], [-14.68, 0.6, 21.72], [-12.18, 5.08, 21.72], [-11.28, 1.05, 22.62], [-13.84, 4.67, 22.61], [-12.92, 0.71, 23.96], [-10.4, 5.04, 23.85], [-10.5, 2.09, 24.11], [-12.94, 3.46, 24.09], [-13.81, 1.86, 25.21], [-11.28, 3.98, 25.15], [-12.29, 2.59, 26.54], [-14.69, 3.47, 26.02], [-14.25, 0.84, 26.91], [-11.94, 5.16, 26.33], [-13.65, 4.63, 27.13], [-2.57, 5.62, 49.49], [-4.45, 4.24, 49.49], [-4.45, 2.79, 47.64], [-2.57, 1.38, 47.63], [-2.57, 5.64, 45.75], [-4.46, 4.22, 45.75], [-4.46, 2.8, 43.86], [-2.58, 1.37, 43.86], [-2.58, 5.64, 41.96], [-4.46, 4.21, 41.96], [-4.46, 2.8, 40.06], [-2.58, 1.37, 40.06], [-2.58, 5.64, 38.16], [-4.46, 4.21, 38.16], [-4.46, 2.8, 36.26], [-2.58, 1.37, 36.26], [-2.58, 5.64, 34.36], [-4.46, 4.21, 34.36], [-4.45, 2.78, 32.55], [-2.56, 1.4, 32.51], [-2.53, 5.58, 30.69], [-4.44, 4.26, 30.76], [-4.39, 2.88, 28.91], [-2.5, 1.66, 29.19], [-2.57, 0.74, 50.75], [-4.45, 3.44, 50.75], [-6.33, 5.62, 49.49], [-8.21, 4.24, 49.49], [-8.21, 2.79, 47.64], [-6.33, 1.38, 47.63], [-6.34, 5.64, 45.75], [-8.22, 4.22, 45.75], [-8.22, 2.8, 43.86], [-6.34, 1.37, 43.86], [-6.34, 5.64, 41.96], [-8.22, 4.21, 41.96], [-8.22, 2.8, 40.06], [-6.34, 1.37, 40.06], [-6.34, 5.64, 38.16], [-8.22, 4.21, 38.16], [-8.22, 2.8, 36.26], [-6.34, 1.37, 36.26], [-6.34, 5.64, 34.36], [-8.22, 4.21, 34.36], [-8.26, 2.77, 32.52], [-6.35, 1.41, 32.51], [-6.33, 5.62, 30.67], [-8.25, 4.27, 30.74], [-8.17, 2.9, 28.91], [-6.3, 1.64, 29.12], [-6.33, 0.74, 50.75], [-8.21, 3.44, 50.75], [-10.09, 5.62, 49.49], [-11.97, 4.24, 49.49], [-11.97, 2.79, 47.64], [-10.09, 1.38, 47.63], [-10.1, 5.64, 45.75], [-11.98, 4.22, 45.75], [-11.98, 2.8, 43.86], [-10.1, 1.37, 43.86], [-10.1, 5.64, 41.96], [-11.98, 4.21, 41.96], [-11.98, 2.8, 40.06], [-10.1, 1.37, 40.06], [-10.1, 5.64, 38.16], [-11.98, 4.21, 38.16], [-11.98, 2.8, 36.26], [-10.1, 1.37, 36.26], [-10.1, 5.64, 34.36], [-11.98, 4.21, 34.36], [-11.98, 2.84, 32.33], [-10.15, 1.34, 32.37], [-10.12, 5.62, 30.38], [-11.96, 4.11, 30.22], [-12.0, 2.42, 28.24], [-9.89, 1.4, 28.45], [-10.09, 0.74, 50.75], [-11.97, 3.44, 50.75], [-13.85, 5.62, 49.49], [-0.69, 4.24, 49.49], [-0.69, 2.79, 47.64], [-13.85, 1.38, 47.63], [-13.86, 5.64, 45.75], [-0.7, 4.22, 45.75], [-0.7, 2.8, 43.86], [-13.86, 1.37, 43.86], [-13.86, 5.64, 41.96], [-0.7, 4.21, 41.96], [-0.7, 2.8, 40.06], [-13.86, 1.37, 40.06], [-13.86, 5.64, 38.16], [-0.7, 4.21, 38.16], [-0.7, 2.8, 36.26], [-13.86, 1.37, 36.26], [-13.86, 5.64, 34.36], [-0.7, 4.21, 34.36], [-0.64, 2.75, 32.53], [-13.8, 1.33, 32.38], [-13.84, 5.57, 30.43], [-0.65, 4.21, 30.72], [-0.69, 2.95, 28.79], [-14.06, 1.38, 28.56], [-13.85, 0.74, 50.75], [-0.69, 3.44, 50.75]], "relaxed_positions_A": [[-6.03, 4.14, 6.85], [-6.83, 2.43, 7.19], [-9.36, 3.43, 7.37], [-9.98, 0.31, 7.41], [-7.37, 5.32, 7.47], [-6.32, 1.19, 8.36], [-8.81, 4.66, 8.53], [-7.97, 0.81, 9.59], [-5.46, 4.96, 9.67], [-5.41, 2.15, 9.81], [-7.9, 3.56, 9.85], [-8.8, 1.8, 11.04], [-6.28, 3.89, 11.05], [-7.16, 2.24, 11.96], [-9.67, 3.44, 11.96], [-9.59, 0.64, 12.18], [-7.08, 5.04, 12.18], [-6.27, 0.94, 13.3], [-8.78, 4.75, 13.3], [-5.46, 5.04, 14.42], [-7.96, 0.64, 14.42], [-7.88, 3.44, 14.64], [-5.37, 2.24, 14.64], [-6.26, 3.89, 15.56], [-8.77, 1.79, 15.56], [-9.63, 3.54, 16.76], [-7.12, 2.14, 16.76], [-7.12, 4.98, 16.92], [-9.63, 0.7, 16.92], [-8.77, 4.64, 18.12], [-6.26, 1.05, 18.12], [-5.37, 5.08, 19.03], [-7.88, 0.6, 19.03], [-7.96, 3.49, 19.26], [-5.46, 2.2, 19.26], [-8.78, 1.9, 20.38], [-6.27, 3.78, 20.38], [-7.08, 2.2, 21.5], [-9.59, 3.49, 21.5], [-9.67, 0.6, 21.72], [-7.16, 5.08, 21.72], [-6.26, 1.05, 22.63], [-8.79, 4.64, 22.62], [-7.96, 0.7, 23.88], [-5.42, 5.0, 23.78], [-5.44, 2.11, 23.99], [-8.0, 3.48, 23.98], [-8.75, 1.8, 25.25], [-6.28, 3.9, 25.11], [-7.21, 2.32, 26.05], [-9.69, 3.45, 26.07], [-9.43, 0.82, 26.91], [-7.02, 5.09, 26.21], [-8.62, 4.68, 27.17], [-1.02, 4.14, 6.85], [-1.82, 2.43, 7.19], [-4.35, 3.43, 7.37], [-4.96, 0.31, 7.41], [-2.35, 5.32, 7.47], [-1.31, 1.19, 8.36], [-3.79, 4.66, 8.53], [-2.96, 0.81, 9.59], [-0.44, 4.96, 9.67], [-0.4, 2.15, 9.81], [-2.89, 3.56, 9.85], [-3.78, 1.8, 11.04], [-1.26, 3.89, 11.05], [-2.15, 2.24, 11.96], [-4.65, 3.44, 11.96], [-4.57, 0.64, 12.18], [-2.07, 5.04, 12.18], [-1.25, 0.94, 13.3], [-3.76, 4.75, 13.3], [-0.44, 5.04, 14.42], [-2.95, 0.64, 14.42], [-2.87, 3.44, 14.64], [-0.36, 2.24, 14.64], [-1.24, 3.89, 15.56], [-3.75, 1.79, 15.56], [-4.61, 3.54, 16.76], [-2.1, 2.14, 16.76], [-2.1, 4.98, 16.92], [-4.61, 0.7, 16.92], [-3.75, 4.64, 18.12], [-1.24, 1.05, 18.12], [-0.36, 5.08, 19.03], [-2.87, 0.6, 19.03], [-2.95, 3.49, 19.26], [-0.44, 2.2, 19.26], [-3.76, 1.9, 20.38], [-1.25, 3.78, 20.38], [-2.07, 2.2, 21.5], [-4.57, 3.49, 21.5], [-4.65, 0.6, 21.72], [-2.15, 5.08, 21.72], [-1.27, 1.06, 22.68], [-3.76, 4.64, 22.61], [-2.9, 0.66, 23.83], [-0.38, 4.96, 23.82], [-0.32, 2.01, 24.07], [-2.89, 3.52, 23.93], [-3.78, 1.75, 25.22], [-1.31, 3.84, 25.17], [-2.19, 2.29, 26.05], [-4.65, 3.45, 25.98], [-4.45, 0.63, 26.43], [-1.95, 5.0, 26.35], [-3.7, 4.71, 27.17], [-11.04, 4.14, 6.85], [-11.85, 2.43, 7.19], [-14.38, 3.43, 7.37], [-14.99, 0.31, 7.41], [-12.38, 5.32, 7.47], [-11.34, 1.19, 8.36], [-13.82, 4.66, 8.53], [-12.99, 0.81, 9.59], [-10.47, 4.96, 9.67], [-10.43, 2.15, 9.81], [-12.92, 3.56, 9.85], [-13.81, 1.8, 11.04], [-11.29, 3.89, 11.05], [-12.18, 2.24, 11.96], [-14.68, 3.44, 11.96], [-14.6, 0.64, 12.18], [-12.09, 5.04, 12.18], [-11.28, 0.94, 13.3], [-13.79, 4.75, 13.3], [-10.47, 5.04, 14.42], [-12.98, 0.64, 14.42], [-12.9, 3.44, 14.64], [-10.39, 2.24, 14.64], [-11.27, 3.89, 15.56], [-13.78, 1.79, 15.56], [-14.64, 3.54, 16.76], [-12.13, 2.14, 16.76], [-12.13, 4.98, 16.92], [-14.64, 0.7, 16.92], [-13.78, 4.64, 18.12], [-11.27, 1.05, 18.12], [-10.39, 5.08, 19.03], [-12.9, 0.6, 19.03], [-12.98, 3.49, 19.26], [-10.47, 2.2, 19.26], [-13.79, 1.9, 20.38], [-11.28, 3.78, 20.38], [-12.09, 2.2, 21.5], [-14.6, 3.49, 21.5], [-14.68, 0.6, 21.72], [-12.18, 5.08, 21.72], [-11.29, 1.05, 22.64], [-13.84, 4.66, 22.62], [-12.92, 0.7, 23.93], [-10.4, 5.02, 23.86], [-10.49, 2.08, 24.1], [-12.95, 3.51, 24.03], [-13.68, 1.86, 25.28], [-11.34, 3.95, 25.18], [-12.23, 2.59, 26.61], [-14.65, 3.46, 26.0], [-14.28, 0.88, 27.01], [-12.04, 5.16, 26.31], [-13.75, 4.66, 27.22], [-2.52, 5.62, 49.52], [-4.4, 4.24, 49.52], [-4.4, 2.79, 47.67], [-2.52, 1.38, 47.67], [-2.52, 5.64, 45.78], [-4.41, 4.21, 45.78], [-4.41, 2.79, 43.89], [-2.53, 1.36, 43.89], [-2.53, 5.63, 41.99], [-4.41, 4.21, 41.99], [-4.41, 2.79, 40.09], [-2.53, 1.36, 40.09], [-2.53, 5.63, 38.19], [-4.41, 4.21, 38.19], [-4.41, 2.79, 36.29], [-2.53, 1.36, 36.29], [-2.53, 5.63, 34.39], [-4.41, 4.21, 34.39], [-4.4, 2.79, 32.55], [-2.51, 1.4, 32.52], [-2.46, 5.6, 30.66], [-4.39, 4.26, 30.74], [-4.35, 2.85, 28.9], [-2.39, 1.78, 29.26], [-2.52, 0.73, 50.78], [-4.4, 3.43, 50.78], [-6.28, 5.62, 49.52], [-8.16, 4.24, 49.52], [-8.16, 2.79, 47.67], [-6.28, 1.38, 47.67], [-6.28, 5.64, 45.78], [-8.17, 4.21, 45.78], [-8.17, 2.79, 43.89], [-6.29, 1.36, 43.89], [-6.29, 5.63, 41.99], [-8.17, 4.21, 41.99], [-8.17, 2.79, 40.09], [-6.29, 1.36, 40.09], [-6.29, 5.63, 38.19], [-8.17, 4.21, 38.19], [-8.17, 2.79, 36.29], [-6.29, 1.36, 36.29], [-6.29, 5.63, 34.39], [-8.17, 4.21, 34.39], [-8.22, 2.76, 32.55], [-6.3, 1.41, 32.52], [-6.3, 5.6, 30.68], [-8.21, 4.24, 30.76], [-8.11, 2.89, 28.91], [-6.25, 1.61, 29.1], [-6.28, 0.73, 50.78], [-8.16, 3.43, 50.78], [-10.04, 5.62, 49.52], [-11.92, 4.24, 49.52], [-11.92, 2.79, 47.67], [-10.04, 1.38, 47.67], [-10.05, 5.64, 45.78], [-11.93, 4.21, 45.78], [-11.93, 2.79, 43.89], [-10.05, 1.36, 43.89], [-10.05, 5.63, 41.99], [-11.93, 4.21, 41.99], [-11.93, 2.79, 40.09], [-10.05, 1.36, 40.09], [-10.05, 5.63, 38.19], [-11.93, 4.21, 38.19], [-11.93, 2.79, 36.29], [-10.05, 1.36, 36.29], [-10.05, 5.63, 34.39], [-11.93, 4.21, 34.39], [-11.92, 2.83, 32.37], [-10.1, 1.33, 32.39], [-10.08, 5.61, 30.38], [-11.92, 4.1, 30.26], [-11.96, 2.43, 28.36], [-9.85, 1.42, 28.48], [-10.04, 0.73, 50.78], [-11.92, 3.43, 50.78], [-13.8, 5.62, 49.52], [-0.64, 4.24, 49.52], [-0.64, 2.79, 47.67], [-13.8, 1.38, 47.67], [-13.81, 5.64, 45.78], [-0.65, 4.21, 45.78], [-0.65, 2.79, 43.89], [-13.81, 1.36, 43.89], [-13.81, 5.63, 41.99], [-0.65, 4.21, 41.99], [-0.65, 2.79, 40.09], [-13.81, 1.36, 40.09], [-13.81, 5.63, 38.19], [-0.65, 4.21, 38.19], [-0.65, 2.79, 36.29], [-13.81, 1.36, 36.29], [-13.81, 5.63, 34.39], [-0.65, 4.21, 34.39], [-0.6, 2.74, 32.56], [-13.75, 1.33, 32.42], [-13.78, 5.58, 30.46], [-0.6, 4.21, 30.77], [-0.58, 3.07, 28.77], [-14.03, 1.42, 28.64], [-13.8, 0.73, 50.78], [-0.64, 3.43, 50.78]], "largest_force_eV_per_A": 0.057}, "notes_on_the_results": {"warnings": ["MgNb₂O₆'s bare levels, and so the dipole, are those of its partly filled plane, and may be far from a real surface's. So may the line-up, where the crystals hardly bond.", "Alone, the slab of Si has states deep in its gap, as a face that isn't fully reconstructed does. Its bare levels, the dipole and the work may therefore be far from a real surface's, and so may the line-up where the crystals hardly bond.", "The joined cell has next to no gap in r²SCAN, so the offsets depend on how the states there are filled."]}, "run_times": ["structure search with the learned potential PET-MAD and D3 (266 atoms): 713 s on 16 vCPUs (AMD EPYC).", "r²SCAN+rVV10 potentials and edges of a bulk crystal in our DFT code, 2 runs (2 to 36 atoms): 5 to 7 s each on 16 vCPUs (AMD EPYC, Intel Xeon).", "HSE06 band edges of a bulk crystal in our DFT code (36 atoms): 15 s on 60 vCPUs (AMD EPYC).", "HSE06 band edges of a bulk crystal in our DFT code (2 atoms): 6 s on 16 vCPUs (Intel Xeon).", "r²SCAN+rVV10 relaxation of a slab in our DFT code, 3 runs (104 to 266 atoms): 91 to 3,279 s each on 16 vCPUs (AMD EPYC, Intel Xeon).", "r²SCAN+rVV10 single point of a slab in our DFT code, 3 runs (104 to 266 atoms): 39 to 288 s each on 16 vCPUs (Intel Xeon)."]}